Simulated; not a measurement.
{"formula": "Hf5In2C3", "space_group": "R-3m", "property": "Bader charges", "method": {"name": "r²SCAN, with Bader's analysis of the density", "program": "our DFT code", "known_error": "In our tests on over 100 crystals, our DFT code's and VASP's mean charges of an element differed by 0.01 e in the median, and by about 0.3 e at most, in perchlorates, where our DFT code's match a calculation with all the electrons."}, "notes": ["Sites are numbered by element in the order of the structure's list, and are given only where an element's atoms differ by 0.05 e or more.", "A Bader charge is not an oxidation state: in a salt it's usually smaller, and in an alloy it also counts how the atoms share the space.", "Our own script averages the atoms' charges, and gives any maximum of the density on a bond between two like atoms of a non-metal or metalloid to those atoms.", "Electrons between the atoms, as in an electride, count as an atom's unless the density has a maximum there.", "The values leave out spin–orbit coupling."], "structure": {"cell": {"a": 3.314, "c": 52.266}, "sites": [["Hf", "3a", 0, 0, 0], ["Hf", "6c", 0, 0, 0.1901], ["Hf", "6c", 0, 0, 0.285], ["In", "6c", 0, 0, 0.096], ["C", "3b", 0, 0, 0.5], ["C", "6c", 0, 0, 0.3599]], "relaxed_in": "r²SCAN", "starting_structure": "a guess, made by putting other elements into another crystal's structure, and relaxing or resizing it with learned potentials"}, "values": {"mean_charges_e": {"Hf": 1.72, "In": -0.94, "C": -2.24}, "charges_of_unlike_sites_e": {"Hf1": 1.97, "Hf2": 1.62, "Hf3": 1.68, "C1": -2.3, "C2": -2.2}, "mean_basin_volumes_Å3": {"Hf": 13.6, "In": 27.7, "C": 14.2}}, "ground_state": {"method": "r²SCAN", "program": "our DFT code", "energy_above_hull_meV_per_atom": 0, "magnetic_order": "none"}, "run_times": {"this_property": ["Our DFT code, r²SCAN single point with Bader charges (10 atoms, 625 k-points): 38 s on 4 vCPUs (AMD EPYC)."]}}